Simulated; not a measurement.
{"material": "amorphous Sb₂₂Ge₁₈S₆₀", "family": "chalcogenide glasses", "design": {"Ge": 18, "As": 0, "Sb": 22, "Si": 0, "Ga": 0, "chalcogens": {"S": 100}}, "nominal_atomic_percent": {"Sb": 22, "Ge": 18, "S": 60.0}, "method": "One small cell of this glass, which a learned potential quenched from the melt. r²SCAN-D3 in the DFT code relaxed the atoms without spin, in a cell whose volume the potential had set, and HSE06 was run on the result. A gap lies between a cell's highest filled and lowest empty levels at Γ. The gap without tail states leaves about four orbitals per hundred atoms out of each band. The formation energy is from the elements' crystals, with no correction. The quench is many orders of magnitude faster than any real melt's, and the glass has no hydrogen or pores, so a deposited film may be denser or lighter. This composition may crystallise or unmix when it is really melted. In tests r²SCAN-D3 lowered the potential's resting cells by 20 to 75 meV/atom, so the potential's structures are approximate.", "check_against_measurements": "None of these values has been checked against measurements.", "atoms_in_the_cell": {"Ge": 15, "S": 49, "Sb": 18}, "shows_crystalline_order": false, "formation_energy_ev_per_atom": -0.242, "r2scan_gap_ev": 0.778, "r2scan_gap_without_tail_states_ev": 2.023, "hse06_gap_ev": 0.997, "hse06_gap_without_tail_states_ev": 2.507, "relaxation": {"converged": true, "steps": 25, "energy_change_ev": -5.033, "largest_force_left_ev_per_angstrom": 0.05}, "structure_from_the_learned_potential": {"cubic_cell_side_angstrom": 13.224, "positions_angstrom": {"Ge": [[1.231, 7.136, 4.222], [10.849, 3.97, 8.227], [5.601, 12.785, 10.716], [4.826, 10.754, 4.629], [2.984, 7.389, 11.376], [12.933, 12.86, 11.285], [8.959, 3.469, 2.736], [11.84, 1.681, 3.825], [7.637, 4.969, 9.461], [12.965, 1.624, 6.754], [8.058, 9.602, 5.063], [1.54, 10.238, 5.284], [9.248, 6.794, 6.983], [2.462, 10.913, 11.406], [2.555, 0.676, 9.762]], "S": [[5.243, 1.729, 1.83], [4.03, 9.878, 2.716], [9.578, 1.619, 3.832], [12.634, 1.704, 1.749], [11.695, 10.735, 2.646], [7.184, 13.19, 12.365], [9.136, 10.841, 6.585], [12.419, 13.217, 5.13], [12.551, 3.427, 5.066], [12.484, 6.802, 5.237], [1.27, 12.233, 12.785], [12.972, 10.25, 6.62], [4.006, 1.173, 11.368], [10.544, 5.053, 2.562], [6.129, 12.86, 7.41], [2.361, 3.368, 0.507], [2.574, 8.237, 5.604], [4.34, 7.327, 13.144], [9.712, 4.678, 6.439], [2.474, 11.705, 9.308], [12.368, 11.19, 9.933], [9.181, 12.492, 9.404], [7.235, 10.079, 1.275], [0.83, 8.204, 2.243], [0.512, 1.47, 10.297], [1.382, 8.94, 11.556], [8.202, 3.083, 0.663], [2.573, 1.828, 4.349], [5.943, 9.221, 5.825], [6.55, 5.268, 11.377], [2.001, 5.414, 11.064], [11.253, 7.873, 0.081], [10.933, 13.173, 12.371], [8.99, 7.57, 4.889], [12.944, 4.716, 8.509], [3.199, 11.662, 5.879], [2.36, 5.338, 3.558], [3.238, 1.605, 7.832], [10.938, 1.768, 7.965], [7.283, 6.719, 8.093], [4.843, 4.472, 6.313], [4.658, 10.763, 11.907], [12.081, 4.24, 12.507], [4.445, 7.779, 9.743], [9.756, 4.605, 10.09], [6.763, 2.871, 8.9], [7.074, 4.326, 3.75], [6.227, 12.398, 3.933], [10.673, 7.89, 8.286]], "Sb": [[8.35, 11.349, 3.022], [11.411, 8.31, 2.5], [5.634, 2.551, 4.985], [6.15, 7.708, 11.514], [4.287, 3.685, 8.629], [0.208, 4.059, 1.496], [13.014, 7.883, 7.381], [7.38, 10.944, 8.278], [8.835, 1.183, 11.058], [2.777, 1.399, 1.868], [0.956, 10.715, 2.69], [10.116, 5.649, 0.135], [10.256, 11.047, 11.15], [5.992, 4.003, 1.316], [7.654, 1.487, 6.85], [2.026, 3.925, 5.546], [5.257, 11.528, 1.277], [12.89, 6.04, 10.65]]}}, "structure_relaxed_by_dft": {"cubic_cell_side_angstrom": 13.224, "positions_angstrom": {"Ge": [[1.673, 6.818, 4.057], [10.961, 4.055, 8.41], [5.154, 13.017, 10.469], [5.248, 10.863, 4.468], [3.039, 7.346, 11.424], [12.642, 12.43, 11.468], [8.523, 3.758, 2.795], [11.287, 1.667, 3.807], [7.77, 5.446, 9.295], [12.575, 1.306, 6.611], [8.448, 9.777, 5.084], [2.025, 10.003, 4.807], [9.774, 7.222, 7.22], [2.41, 10.837, 11.399], [2.003, 0.578, 9.887]], "S": [[5.07, 2.067, 2.128], [4.819, 9.737, 2.608], [9.093, 2.022, 4.061], [12.014, 1.672, 1.709], [12.475, 10.656, 2.208], [6.821, 0.392, 12.02], [9.391, 10.899, 6.756], [11.625, 13.091, 4.965], [12.338, 3.242, 5.011], [13.066, 6.514, 5.288], [1.133, 12.017, 12.826], [0.194, 10.124, 6.076], [3.413, 1.116, 11.475], [10.168, 5.293, 2.57], [6.677, 0.134, 7.026], [1.879, 3.003, 0.553], [3.075, 8.024, 5.27], [4.458, 7.514, 13.111], [10.007, 5.078, 6.678], [2.102, 11.617, 9.334], [12.162, 10.698, 10.167], [9.262, 12.452, 9.442], [7.82, 10.33, 0.882], [1.316, 7.608, 2.009], [13.1, 1.107, 10.389], [1.396, 8.829, 11.522], [7.96, 3.09, 0.742], [2.29, 1.436, 4.375], [6.332, 9.539, 5.897], [7.046, 5.834, 11.495], [1.989, 5.384, 11.478], [10.82, 7.935, 0.052], [10.753, 12.528, 12.666], [9.373, 7.744, 5.102], [13.124, 4.421, 8.905], [3.457, 11.536, 5.593], [2.53, 4.863, 3.474], [2.697, 1.457, 7.945], [10.604, 1.951, 7.865], [8.181, 7.732, 8.669], [4.375, 4.25, 6.394], [4.532, 10.923, 11.885], [11.984, 4.218, 12.622], [4.351, 7.608, 9.655], [9.91, 4.797, 10.214], [5.687, 2.727, 9.733], [6.755, 4.688, 3.839], [6.497, 12.513, 3.708], [11.526, 8.053, 8.309]], "Sb": [[9.299, 10.907, 2.757], [11.163, 8.624, 2.465], [5.804, 2.743, 4.957], [6.122, 8.075, 11.355], [3.683, 3.592, 8.719], [13.118, 3.879, 1.676], [0.502, 7.958, 7.196], [7.382, 11.29, 8.117], [8.637, 1.281, 10.679], [2.769, 1.21, 1.953], [1.635, 10.032, 2.12], [9.862, 5.653, 0.113], [9.944, 10.731, 11.208], [5.607, 3.88, 0.598], [7.47, 2.234, 8.067], [1.796, 3.578, 5.425], [5.824, 11.704, 1.394], [12.858, 5.904, 10.871]]}}, "run_times": ["a learned potential's quench at 0.5 K/ps in LAMMPS, 4 melts to a run, 4 runs (400 atoms): 8,030 to 8,087 s each on 4 vCPUs (Intel Xeon).", "a learned potential's quench of 6 small cells in LAMMPS (82 atoms): 236 s on 4 vCPUs (AMD EPYC).", "r²SCAN-D3 relaxation, 6 runs (80 to 82 atoms): 152 to 346 s each on 16 vCPUs (AMD EPYC, Intel Xeon).", "r²SCAN-D3 single point, 6 runs (80 to 82 atoms): 9 to 36 s each on 16 vCPUs (AMD EPYC, Intel Xeon).", "HSE06 single point, 6 runs (80 to 82 atoms): 72 to 149 s each on 16 vCPUs (AMD EPYC, Intel Xeon)."]}